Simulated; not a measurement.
{"formula": "La5Ge3Se", "space_group": "P6_3/mcm", "property": "magnetic ground state among collinear orders", "method": {"name": "r²SCAN", "program": "dft", "known_error": "On metals with no moment on V to Ni or in an f shell in our tests, it told rightly whether a magnet has a net moment or is an antiferromagnet in 4 of 7, gave moments to 7 of 18 that have no magnetic order, and made weak magnets' moments several times too large. Its competing phases and elements may have used any of our builds. Put on one zero, their energies agreed within 0.13 meV per atom in nine of ten, but about one magnetic run in fifty ended in another state."}, "notes": ["The moments are spins alone, and a site's is that within a sphere whose radius is about 0.4 of its atom's shortest bond.", "A label such as La1 counts that element's sites, in the structure's order.", "The polarisation is averaged over about 0.1 eV."], "caution": "Some of these results are doubtful; see the notes after them.", "structure": {"cell": {"a": 9.202, "c": 7.15}, "sites": [["La", "4d", "1/3", "2/3", 0], ["La", "6g", 0.2591, 0, 0.25], ["Ge", "6g", 0.6061, 0, 0.25], ["Se", "2b", 0, 0, 0]], "relaxed_in": "r²SCAN", "starting_structure": "a guess, made by putting other elements into another crystal's structure, and relaxing or resizing it with learned potentials"}, "values": {"magnetic_order": "ferromagnetic", "kind_of_order_is_decided_in_this_method": true, "net_moment_μB_per_formula_unit": 0.95, "magnetisation_T": 0.042, "site_moments_μB": {"La1": 0.16, "La2": 0.05, "Ge": -0.04}, "spin_polarisation_at_fermi_level_percent": 82, "list_of_orders": [{"order": "parallel spins", "energy_meV_per_magnetic_atom": 0}, {"order": "no moments", "energy_meV_per_magnetic_atom": 15.8}]}, "ground_state": {"method": "r²SCAN", "program": "dft", "energy_above_hull_meV_per_atom": 94}, "notes_on_the_results": {"notes": ["By their coarse meshes of k-points, the list's energies can be several meV off.", "DFT often gives a metal weak moments that the real one lacks, so this one's may not be real.", "This is the lowest state found from 13 collinear starts. The list's distances and energies, per magnetic atom, are from rougher runs with fewer k-points, on the structure relaxed from parallel spins. With the full k-points, and relaxed only where that promised a gain, the best other state lies 15.7 meV per magnetic atom higher. The atoms that count as magnetic here are 2/5 of the La."]}}